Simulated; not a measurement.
{"material": "amorphous Y₄₂Al₃₂Si₂₆ oxide", "family": "silicate, aluminate and oxynitride glasses", "design": {"Al": 32, "Mg": 0, "Sr": 0, "La": 0, "Y": 42, "Sc": 0, "Ta": 0, "Ti": 0, "nitrogen": 0}, "nominal_atomic_percent": {"Y": 15.97, "Al": 12.17, "Si": 9.89, "O": 61.98}, "method": "One small cell of this glass, which a learned potential quenched from the melt. r²SCAN in the DFT code relaxed the atoms without spin, in a cell whose volume the potential had set, and HSE06 was run on the result. A gap lies between a cell's highest filled and lowest empty levels at Γ, so tail and defect states count. The formation energy is from the elements' crystals and O₂ and N₂ molecules, with no correction. The quench is many orders of magnitude faster than any real melt's, and the glass has no hydrogen or pores, so a deposited film may be denser or lighter. This composition may crystallise or unmix when it is really melted.", "check_against_measurements": "None of these values has been checked against measurements.", "atoms_in_the_cell": {"Al": 9, "O": 49, "Si": 8, "Y": 13}, "shows_crystalline_order": false, "formation_energy_ev_per_atom": -3.374, "r2scan_gap_ev": 4.432, "hse06_gap_ev": 5.479, "relaxation": {"converged": true, "steps": 5, "energy_change_ev": -0.063, "largest_force_left_ev_per_angstrom": 0.023}, "structure_from_the_learned_potential": {"cubic_cell_side_angstrom": 10.124, "positions_angstrom": {"Al": [[0.799, 5.539, 9.895], [7.287, 6.535, 2.817], [6.983, 3.688, 2.694], [1.404, 5.281, 2.865], [2.766, 3.875, 5.06], [4.824, 0.293, 0.524], [2.547, 0.5, 1.948], [0.725, 0.569, 9.28], [9.998, 7.469, 1.717]], "O": [[2.397, 8.579, 5.875], [7.482, 10.092, 8.271], [1.503, 2.181, 9.754], [4.264, 4.16, 5.863], [5.867, 7.408, 2.127], [6.697, 0.398, 3.892], [1.331, 1.972, 2.482], [4.149, 0.89, 9.002], [9.8, 0.978, 4.445], [4.821, 8.666, 9.965], [1.682, 9.841, 0.617], [6.03, 4.779, 7.927], [2.868, 4.535, 3.448], [1.758, 5.315, 8.504], [9.031, 4.03, 6.176], [6.633, 0.529, 0.631], [1.995, 0.01, 3.662], [4.853, 9.114, 6.542], [2.8, 2.622, 7.759], [1.375, 4.756, 5.829], [3.926, 6.322, 0.59], [0.051, 4.452, 3.649], [8.278, 2.631, 2.257], [9.588, 4.431, 9.52], [9.519, 6.51, 5.245], [7.26, 6.894, 6.664], [3.861, 7.124, 7.698], [5.589, 2.811, 3.347], [4.409, 7.122, 4.937], [6.48, 6.833, 9.733], [4.411, 0.947, 4.884], [7.54, 2.526, 9.136], [1.423, 4.716, 1.212], [10.022, 1.403, 7.773], [9.208, 0.783, 0.155], [8.622, 6.388, 1.721], [1.137, 6.982, 2.927], [4.147, 9.728, 2.072], [3.628, 1.764, 1.056], [7.35, 7.729, 4.146], [1.755, 9.698, 8.199], [6.729, 2.265, 5.68], [9.58, 8.924, 2.557], [1.971, 2.243, 5.155], [0.623, 7.232, 0.133], [7.165, 5.054, 3.789], [6.236, 4.475, 1.335], [3.95, 3.634, 9.698], [8.946, 8.902, 5.877]], "Si": [[5.787, 1.649, 4.491], [7.694, 0.997, 9.538], [1.175, 1.41, 4.006], [3.798, 7.844, 6.227], [5.262, 7.232, 0.616], [3.192, 2.207, 9.428], [9.975, 4.905, 5.191], [8.195, 7.508, 5.523]], "Y": [[3.843, 4.85, 7.92], [8.492, 0.941, 6.368], [7.321, 4.688, 9.571], [2.515, 8.147, 9.481], [6.219, 8.266, 8.066], [10.077, 3.012, 1.13], [6.484, 4.518, 5.895], [3.174, 0.631, 6.754], [5.131, 8.877, 3.828], [8.29, 0.437, 2.42], [0.688, 8.525, 4.476], [0.632, 3.458, 7.719], [4.086, 4.098, 1.648]]}}, "structure_relaxed_by_dft": {"cubic_cell_side_angstrom": 10.124, "positions_angstrom": {"Al": [[0.776, 5.554, 9.897], [7.292, 6.531, 2.824], [7.001, 3.686, 2.694], [1.412, 5.274, 2.863], [2.765, 3.881, 5.05], [4.814, 0.289, 0.521], [2.539, 0.504, 1.938], [0.723, 0.569, 9.275], [9.997, 7.468, 1.744]], "O": [[2.426, 8.6, 5.871], [7.471, 10.104, 8.276], [1.493, 2.187, 9.735], [4.261, 4.149, 5.861], [5.878, 7.42, 2.121], [6.718, 0.383, 3.914], [1.298, 1.959, 2.471], [4.14, 0.894, 8.998], [9.806, 0.971, 4.455], [4.803, 8.659, 9.967], [1.685, 9.838, 0.604], [6.018, 4.778, 7.9], [2.872, 4.518, 3.434], [1.758, 5.353, 8.523], [9.031, 4.042, 6.17], [6.632, 0.51, 0.646], [2.0, 0.017, 3.657], [4.881, 9.112, 6.538], [2.798, 2.627, 7.754], [1.381, 4.773, 5.827], [3.948, 6.308, 0.604], [0.054, 4.456, 3.645], [8.301, 2.628, 2.268], [9.568, 4.448, 9.513], [9.519, 6.517, 5.211], [7.274, 6.885, 6.664], [3.862, 7.133, 7.695], [5.61, 2.797, 3.344], [4.401, 7.109, 4.948], [6.478, 6.825, 9.737], [4.419, 0.941, 4.872], [7.525, 2.525, 9.205], [1.402, 4.72, 1.207], [9.988, 1.418, 7.781], [9.203, 0.759, 0.158], [8.626, 6.389, 1.735], [1.154, 6.981, 2.937], [4.14, 9.736, 2.075], [3.611, 1.767, 1.042], [7.343, 7.723, 4.154], [1.745, 9.71, 8.186], [6.726, 2.252, 5.687], [9.595, 8.92, 2.592], [1.962, 2.251, 5.137], [0.61, 7.241, 0.153], [7.166, 5.05, 3.789], [6.243, 4.472, 1.336], [3.949, 3.641, 9.689], [8.94, 8.9, 5.867]], "Si": [[5.796, 1.637, 4.487], [7.686, 0.991, 9.558], [1.173, 1.407, 3.996], [3.815, 7.854, 6.232], [5.266, 7.233, 0.614], [3.193, 2.218, 9.429], [9.978, 4.907, 5.182], [8.2, 7.505, 5.52]], "Y": [[3.834, 4.861, 7.914], [8.493, 0.935, 6.364], [7.295, 4.684, 9.558], [2.491, 8.142, 9.467], [6.229, 8.249, 8.073], [10.075, 3.013, 1.103], [6.474, 4.503, 5.883], [3.2, 0.64, 6.765], [5.132, 8.864, 3.829], [8.299, 0.43, 2.435], [0.705, 8.526, 4.486], [0.638, 3.481, 7.722], [4.103, 4.098, 1.633]]}}, "run_times": ["a learned potential's quench at 7 K/ps in LAMMPS, 4 melts to a run, 4 runs (397 to 400 atoms): 2,935 to 3,519 s each on 4 vCPUs (AMD EPYC, Intel Xeon).", "a learned potential's quench of 6 small cells in LAMMPS (79 atoms): 164 s on 4 vCPUs (Intel Xeon).", "r²SCAN relaxation, 6 runs (79 to 81 atoms): 19 to 61 s each on 16 vCPUs (AMD EPYC, Intel Xeon).", "r²SCAN single point, 6 runs (79 to 81 atoms): 6 to 23 s each on 16 vCPUs (AMD EPYC).", "HSE06 single point, 6 runs (79 to 81 atoms): 13 to 39 s each on 16 vCPUs (AMD EPYC, Intel Xeon)."]}